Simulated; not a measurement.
{"formula": "Cs2KGdI6", "space_group": "Fm-3m", "property": "effective masses", "method": {"name": "r²SCAN+rVV10 without spin–orbit coupling or phonons, as the bare bands' conductivity masses, averaged over each edge's carriers at 300 K", "program": "The DFT code and BoltzTraP2 26.3.1"}, "notes": ["The distance to the next band is the least at one k-point, among the states within 0.1 eV of the edge.", "A density-of-states mass is that of one band with both spins which would hold as many carriers.", "Spin–orbit coupling on its heavy atoms can change the masses markedly.", "Spin–orbit coupling splits a degenerate valence top, and in our tests on nine cubic crystals made the holes' density-of-states mass 1.8 times lighter.", "The moments are held in their order, which a real crystal may have lost at 300 K. Another order, even of nearly the same energy, can halve or double a heavy mass.", "Values are capped at 50 mₑ. A heavier mass is only rough, and the interpolation's noise can make it far too light.", "The remaining notes are on the crystal's structure and ground state.", "The gap of a halide in r²SCAN+rVV10 is typically 25 to 35% too narrow, by our tests.", "With spin–orbit coupling a gap in r²SCAN+rVV10 is usually too narrow, so it needn't be nearer the real one than the gap without.", "r²SCAN+rVV10 can choose the wrong magnetic order, or give one to a crystal that really has none."], "caution": "Some of these results are doubtful; see the notes after them.", "values": {"electron_mass_mₑ": "over 50", "electron_density_of_states_mass_mₑ": 24, "effective_density_of_conduction_states_at_300_K_per_cm3": 2.9e+21, "conduction_bottom_at": "Γ", "distance_to_the_next_conduction_band_of_its_spin_eV": 0.04, "distance_to_the_conduction_bottom_of_the_other_spin_eV": 0.71, "hole_mass_mₑ": 1.6, "hole_density_of_states_mass_mₑ": 5.7, "effective_density_of_valence_states_at_300_K_per_cm3": 3.4e+20, "valence_top_at": "Γ", "distance_to_the_next_valence_band_of_its_spin_eV": 0.0, "distance_to_the_valence_top_of_the_other_spin_eV": 0.01}, "structure": {"cell": {"a": 12.562}, "sites": [["Cs", "8c", 0.25, 0.25, 0.25], ["K", "4a", 0, 0, 0], ["Gd", "4b", 0.5, 0.5, 0.5], ["I", "24e", 0.2599, 0, 0]], "relaxed_in": "r²SCAN+rVV10", "starting_structure": "a guess, made by putting other elements into another crystal's structure, and relaxing or resizing it with learned potentials"}, "ground_state": {"method": "r²SCAN+rVV10", "program": "dft", "energy_above_hull_meV_per_atom": 49, "magnetic_order": "ferromagnetic", "kind_of_order_is_decided_in_this_method": false}, "notes_on_the_results": {"notes": ["Electrons, whose edge lies at Γ: 960 mₑ in all directions. Their density-of-states mass, that of one band with both spins which would hold as many carriers as all their valleys do, is 23.9 mₑ. At the edge's own wavevector, the next band of its spin lies 0.06 eV higher. Among the states within 0.1 eV of the edge, that vertical distance falls to about 0.04 eV. The other spin's edge lies about 0.71 eV higher.", "Three bands of one spin meet at the valence top, to within 5 meV.", "HSE06 puts the conduction bottom in the other spin, so the electrons' masses may differ from these.", "The conduction bottom is probably gadolinium's empty 4f level, as it chiefly was in 161 of the 162 similar crystals with such heavy electrons whose edges we analysed. The electrons' masses then depend strongly on where that level falls, and in one repeat a second code's was nearly three times as heavy.", "The remaining notes are on the crystal's structure and ground state.", "The magnetic order is undecided, since the lowest states are too close to rank with confidence. The spins lie 8.9 Å or more apart and hardly couple, so they would be paramagnetic at all but the lowest temperatures."], "on_the_method": {"known_error": "We have no test on magnets or on bands as narrow as its electrons', whose masses depend strongly on the functional, and whose real carriers often hop as small polarons."}}, "run_times": {"this_property": ["r²SCAN+rVV10 single point with band energies, 6 runs (10 atoms, 128 k-points, spin-polarised): from 9 s (bands at 10 k-points) to 1.7 min (bands at 133 k-points) on 16 vCPUs, summing to 4.3 min.", "r²SCAN+rVV10 single point with band energies (10 atoms, 128 k-points, bands at 1 k-point, spin-polarised): 39 s on 4 vCPUs (Intel Xeon).", "BoltzTraP2, band interpolation and Boltzmann transport (10 atoms, 19 bands, 205 irreducible k-points): 10 s on 4 vCPUs (AMD EPYC).", "Together these used 72 vCPU-minutes."]}}